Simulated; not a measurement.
{"formula": "Mg5Ir6Si", "space_group": "Immm", "property": "orbital make-up of the electronic states", "method": {"name": "r²SCAN, with Löwdin's projections of the states", "program": "our DFT code", "known_error": "In our tests on 61 crystals, our DFT code and VASP agreed within 0.05 eV on a centre and 1 point on a share nine times in ten, but another choice of orbitals often changes a share by 10 to 60% of itself, and typically moves a centre by 0.1 eV, or by 0.3 for an early metal's d and 0.7 for a metal's p."}, "notes": ["Our DFT code projects the states on free atoms' orbitals, made orthogonal by Löwdin's method, and our own script averages over energy, so counts and shares are approximate.", "A shell's centre is the mean energy of the middle 80% of its filled states, over all its element's atoms, and its marks are the means around their 10% and 90% points. Its count includes its share of the bonds, so a formally empty shell has one too.", "Energies are from the Fermi level, and states are counted down to −12 eV, or −17 for Si 3p. A shell may have gaps between its marks, so its centre is a mean and needn't be a level. Weight in a distant band can pull a mark far out, and the centre too.", "Densities of states are of both spins, and are converged to about 5%, except beside narrow peaks and in dips. Those at the Fermi level are averaged over about 0.1 eV, so beside a steep edge they take in its tail.", "The rest of the states lies in shells that aren't named, such as most elements' outer s, or in no orbital, as between the atoms. Most metals' empty p shells aren't projected on, so their neighbours' counts and shares take in part of that weight.", "These states are calculated without spin–orbit coupling, which would split Ir 5d."], "structure": {"cell": {"a": 4.314, "b": 6.161, "c": 12.906}, "sites": [["Mg", "2a", 0, 0, 0], ["Mg", "4i", 0, 0, 0.3238], ["Mg", "4j", 0.5, 0, 0.1645], ["Ir", "4h", 0, 0.2286, 0.5], ["Ir", "8l", 0, 0.2612, 0.1587], ["Si", "2d", 0.5, 0, 0.5]], "relaxed_in": "r²SCAN", "starting_structure": "a guess, made by putting other elements into another crystal's structure, and relaxing or resizing it with learned potentials"}, "values": {"filled_shells": {"Ir 5d": {"electrons_per_atom": 8.5, "centre_eV": -2.29, "lower_mark_eV": -4.4, "upper_mark_eV": -0.6}, "Si 3p": {"electrons_per_atom": 2.9, "centre_eV": -4.72, "lower_mark_eV": -6.8, "upper_mark_eV": -1.0}}, "states_at_the_fermi_level_per_eV_per_atom": 0.39, "mean_states_per_eV_per_atom_in_ranges_from_the_fermi_level": {"−1.5 to 0 eV": 1.09, "−0.3 to 0 eV": 0.65, "0 to 0.3 eV": 0.28, "0 to 1.5 eV": 0.19}, "shares_at_the_fermi_level_percent": {"Ir 5d": 69, "Si 3p": 5, "the rest": 26}, "states_at_the_fermi_level_per_eV_per_atom_of_its_element": {"Ir 5d": 0.53, "Si 3p": 0.23}}, "ground_state": {"method": "r²SCAN", "program": "our DFT code", "energy_above_hull_meV_per_atom": 31, "magnetic_order": "none"}, "repeats": [{"of": "the analysis of the shells", "report": ["Our own script projected VASP's r²SCAN states of our DFT code's structure on free atoms' orbitals, made orthogonal by Löwdin's method, so counts and shares are approximate.", "Filled states per atom, of the shells that this analysis covers, with their centre, and in brackets their mean energies around the 10% and the 90% mark: Ir 5d, 8.5 electrons at −2.29 eV (−4.43 to −0.60); Si 3p, 2.9 electrons at −4.72 eV (−6.84 to −1.04).", "Energies are from the Fermi level, and states are counted down to −12 eV, or −17 for Si 3p. A shell may have gaps between its marks, and a little weight in a distant band can pull either one far out."]}, {"of": "the analysis of the Fermi level", "report": ["Our own script projected VASP's r²SCAN states of our DFT code's structure on free atoms' orbitals, made orthogonal by Löwdin's method, so counts and shares are approximate.", "States at the Fermi level, per eV and per atom of each element: Ir 5d 0.571 and Si 3p 0.243. So the states there are 69% Ir 5d, 5% Si 3p and 26% in other orbitals.", "All the states, of both spins, per eV and atom: 0.413 at the Fermi level. Below it they average 0.652 over 0.3 eV and 1.093 over 1.5 eV, and above it 0.278 and 0.193.", "Within 1.5 eV of the Fermi level, and averaged over about 0.1 eV, that density is highest (1.42) at −1.30 eV. It is lowest (0.13) at +1.45 eV."]}], "notes_on_the_results": {"notes": ["Within 1.5 eV of the Fermi level the density of states, per eV and atom and averaged over about 0.1 eV, is highest (1.41) at −1.30 eV. Within 1.5 eV of the Fermi level it is lowest (0.13) at +1.45 eV.", "The remaining notes are on the crystal's structure and ground state.", "Spin–orbit coupling takes the ground state's density of states at the Fermi level from 0.39 to 0.51 per eV per atom."]}, "run_times": {"this_property": ["Our DFT code, r²SCAN single point with density of states (12 atoms, 9×9×9 k-mesh, 16×16×16 k-mesh for the density of states): 49 s on 16 vCPUs (AMD EPYC)."]}}